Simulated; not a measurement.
{"subject": "Diffusion of Hf along the Σ11 (113)[1-10] symmetric tilt boundary of Ir (fcc)", "series": ["Solutes and the host's own atoms diffusing along the Σ11 (113)[1-10] symmetric tilt boundary of Ir (fcc), in which the moving element changes", "Diffusion of Hf along grain boundaries of Ir (fcc), in which the boundary changes", "Diffusion of Hf along the Σ11 (113)[1-10] symmetric tilt boundary of metals, in which the host changes"], "method": "Plane-wave PAW r²SCAN, at a cutoff of 570 eV, with no spin–orbit coupling, zero-point energy, tunnelling or entropy. The periodic cell has 154 sites and one defect, 9.0 Å from its images. Its size is fixed, as are the atoms at its second boundary, 12.9 Å away. The perfect crystal's cell has 108 sites, and meshes that are about as dense. A learned potential proposed the defect's forms and the hops between them, some of several atoms at once, within about 4.5 Å of the boundary. An optimiser of ours then relaxed on r²SCAN's forces the forms that might be lowest, and the forms and saddles of the lowest routes, aiming at 0.03 eV/Å, on 4 k-points and with a Gaussian smearing of 0.25 eV. Those runs had no spin. It passed by those of the host's hops that the potential, corrected by the case's DFT results, put about 0.3 eV or more under their route's top. Hops in which atoms pass from site to site in a ring round the cell were left out. Each relaxed hop was traced from end to end, in steps that move no atom by more than about 1 Å, so a short one may have no points but its ends and its top. No frequencies were calculated. Each energy is a single point on 28 k-points, with a search for lower electronic states, extrapolated from a smearing of 0.15 eV. There the program solves a few k-points and interpolates to the rest, and the search's trials take a coarser mesh. The other methods are such single points on r²SCAN's deciding structures, on 28 k-points, scaled to their own volume of Ir: PBEsol (330 eV, lengths × 0.9959) and RPBE (330 eV, lengths × 1.011). Lengths, charges and moments are r²SCAN's. A route is a chain of hops that carries Hf on without end, at least partly along the named direction, and its migration barrier is its highest point over that defect's lowest form. A guest and its vacancy or extra atom travel together, within about half the cell's width, so routes on which they part are left out. Each activation energy counts from the lowest state in its own cell, so where the boundary binds the mover it can have a higher one than the crystal and still carry more. An activation energy adds the cost of forming that defect from the lowest state of Hf in the same cell, with the host's atoms taken from or given to the perfect crystal.", "known_errors": "In random cases without a gap, a second search, twice as hard and on another potential, changed the easiest direction's value by 0.03 eV on average (2% of the mean value), and by over 0.1 eV in 4 of 32, and the other direction's by 0.02 eV on average (1% of the mean value), and by over 0.1 eV in 3 of 32. In tests, mostly of metals' grain boundaries, a new search in a cell of about twice the area changed the easiest direction's value by 0.15 eV on average (8% of the mean value), and by over 0.1 eV in 7 of 12, and the other direction's by 0.13 eV on average (6% of the mean value), and by over 0.1 eV in 3 of 11. One ordered boundary or interface at 0 K isn't a real one, which is more disordered and has many routes.", "lab_check": "This sort missed its lab check, of activation energies in metals. Differences between guests in one metal were off by 0.41 eV, or 148% of their measured size. Differences between metals' self-diffusion were off by 0.50 eV, or 54% of their measured size. Most guests' measurements are of the triple product, which includes segregation, and were compared with the route's top over the guest in the perfect crystal. The median of three of our higher-energy boundaries stood for a polycrystal. Each was taken in its easiest direction, though a real polycrystal needs the harder ones too.", "clean_boundary": {"method": "r²SCAN", "crystal": "fcc", "sigma": 11, "disorientation_deg": 50.48, "energy_J_m2": 0.605, "excess_volume_A": 0.13, "work_of_separation_J_m2": 5.66, "roomiest_hole_radius_A": 2.08, "roomiest_hole_radius_in_the_bulk_A": 1.92, "repeat_in_coincidence_cells": 1, "found_by": "A search of 2,755 trials on interatomic potentials, ranked by the learned PET-MAD, varied the grains' slide, the boundary's number of atoms and its repeat, at the crystal's composition. r²SCAN relaxed the lowest candidates, and this is the lowest of those that ended soundly, or the simplest that ties with it."}, "in_the_perfect_crystal": [{"defect": "Hf on a site", "searched": {"PET-MAD": {"starts": 5, "forms": 1}, "r²SCAN": {"forms": 1}}, "forms": [{"form": "A", "Hf": {"neighbours_A": {"Ir": [2.74, 2.74, 2.74, 2.74, 2.74, 2.74, 2.74, 2.74, 2.74, 2.74, 2.74, 2.74]}, "next_atom_beyond_those_A": 3.84, "Voronoi_volume_A3": 14.6, "from_the_nearest_Ir_site_A": 0.0, "Bader_charge_e": 1.85}, "over_the_lowest_form_eV": {"r²SCAN": 0.0}}], "lowest_form_over_the_lowest_state_of_Hf_here_eV": {"r²SCAN": 0.0, "PBEsol": 0.0, "RPBE": 0.0}}, {"defect": "Hf in place of Ir, with one Ir vacancy", "searched": {"PET-MAD": {"starts": 20, "forms": 7, "paths": 13}, "r²SCAN": {"forms": 5, "paths": 2, "further_tops_looked_at": 1}}, "forms": [{"form": "A", "Hf": {"neighbours_A": {"Ir": [2.73, 2.73, 2.73, 2.73, 2.74, 2.75, 2.76, 2.76, 2.76, 2.76, 2.76, 2.81]}, "next_atom_beyond_those_A": 3.8, "Voronoi_volume_A3": 14.7, "from_the_nearest_Ir_site_A": 0.05, "Bader_charge_e": 1.87}, "emptiest_Ir_site_before_it_was_emptied": {"neighbours_A": {"Ir": [2.72, 2.72, 2.72, 2.72, 2.72, 2.72, 2.72, 2.72, 2.72, 2.72, 2.72, 2.72]}, "next_atom_beyond_those_A": 3.84, "Voronoi_volume_A3": 14.2}, "nearest_atom_to_that_site_now_A": 2.62, "Hf_to_that_A": 5.39, "over_the_lowest_form_eV": {"r²SCAN": 0.0}}, {"form": "B", "Hf": {"neighbours_A": {"Ir": [2.69, 2.69, 2.69, 2.69, 2.73, 2.74, 2.8, 2.8, 2.8, 2.8, 2.85]}, "next_atom_beyond_those_A": 3.69, "Voronoi_volume_A3": 16.1, "from_the_nearest_Ir_site_A": 0.15, "Bader_charge_e": 1.88}, "emptiest_Ir_site_before_it_was_emptied": {"neighbours_A": {"Ir": [2.72, 2.72, 2.72, 2.72, 2.72, 2.72, 2.72, 2.72, 2.72, 2.72, 2.72, 2.72]}, "next_atom_beyond_those_A": 3.84, "Voronoi_volume_A3": 14.2}, "nearest_atom_to_that_site_now_A": 2.57, "Hf_to_that_A": 2.57, "over_the_lowest_form_eV": {"r²SCAN": 0.14}}, {"form": "C", "Hf": {"neighbours_A": {"Ir": [2.74, 2.74, 2.74, 2.74, 2.74, 2.74, 2.74, 2.74, 2.75, 2.75, 2.76, 2.76]}, "next_atom_beyond_those_A": 3.83, "Voronoi_volume_A3": 14.6, "from_the_nearest_Ir_site_A": 0.01, "Bader_charge_e": 1.85}, "emptiest_Ir_site_before_it_was_emptied": {"neighbours_A": {"Ir": [2.72, 2.72, 2.72, 2.72, 2.72, 2.72, 2.72, 2.72, 2.72, 2.72, 2.72, 2.72]}, "next_atom_beyond_those_A": 3.84, "Voronoi_volume_A3": 14.2}, "nearest_atom_to_that_site_now_A": 2.67, "Hf_to_that_A": 4.7, "over_the_lowest_form_eV": {"r²SCAN": 0.26}}], "lowest_form_over_the_lowest_state_of_Hf_here_eV": {"r²SCAN": 1.5, "PBEsol": 1.75, "RPBE": 1.42}, "main_hops": [{"hop": 1, "between_forms": ["B", "B"], "atoms_that_move_A": [["Hf", 2.42]], "Hf_at_the_top": {"neighbours_A": {"Ir": [2.52, 2.52, 2.52, 2.53, 2.98, 2.98, 2.98, 2.99]}, "next_atom_beyond_those_A": 3.57, "Voronoi_volume_A3": 18.3, "Bader_charge_e": 1.9}, "top_over_its_two_ends_eV": {"r²SCAN": [1.69, 1.69]}, "top_over_the_lowest_form_eV": {"r²SCAN": 1.83}}, {"hop": 2, "between_forms": ["B", "C"], "atoms_that_move_A": [["Ir", 2.63]], "Ir_at_the_top": {"neighbours_A": {"Ir": [2.48, 2.49, 2.49, 2.51, 2.84, 2.93, 2.93, 2.99]}, "next_atom_beyond_those_A": 3.46, "Voronoi_volume_A3": 17.8, "Bader_charge_e": 0.04}, "top_over_its_two_ends_eV": {"r²SCAN": [2.55, 2.42]}, "top_over_the_lowest_form_eV": {"r²SCAN": 2.68}}], "lowest_route_in_any_direction": {"hops_in_a_repeat": 7, "repeat_A": 2.72, "highest_hop": 2, "migration_barrier_eV": {"r²SCAN": 2.68, "PBEsol": 2.78, "RPBE": 2.49}}}, {"defect": "Hf as an interstitial, or on a site beside an interstitial Ir atom", "not_calculated": "The learned potential put this defect's forms, and any routes that it found, over 1 eV above another's."}], "at_the_boundary": [{"defect": "Hf on a site", "searched": {"PET-MAD": {"starts": 20, "forms": 4}, "r²SCAN": {"forms": 3}}, "forms": [{"form": "A", "Hf": {"height_A": 0.0, "neighbours_A": {"Ir": [2.75, 2.75, 2.76, 2.76, 2.76, 2.76, 2.77, 2.77, 2.83, 2.83, 2.83, 2.84]}, "next_atom_beyond_those_A": 3.82, "Voronoi_volume_A3": 15.5, "from_the_nearest_Ir_site_A": 0.08, "Bader_charge_e": 1.88}, "over_the_lowest_form_eV": {"r²SCAN": 0.0}}], "lowest_form_over_the_lowest_state_of_Hf_here_eV": {"r²SCAN": 0.0, "PBEsol": 0.0, "RPBE": 0.0}}, {"defect": "Hf in place of Ir, with one Ir vacancy", "searched": {"PET-MAD": {"starts": 103, "forms": 85, "paths": 313}, "r²SCAN": {"forms": 12, "paths": 9, "further_tops_looked_at": 4}}, "forms": [{"form": "A", "Hf": {"height_A": 0.71, "neighbours_A": {"Ir": [2.67, 2.69, 2.69, 2.78, 2.79, 2.88, 2.88, 2.95, 3.14, 3.15, 3.34, 3.34]}, "next_atom_beyond_those_A": 3.68, "Voronoi_volume_A3": 18.6, "from_the_nearest_Ir_site_A": 0.59, "Bader_charge_e": 1.96}, "emptiest_Ir_site_before_it_was_emptied": {"height_A": 1.29, "neighbours_A": {"Ir": [2.58, 2.67, 2.67, 2.67, 2.67, 2.68, 2.72, 2.72, 2.76, 2.76, 2.8]}, "next_atom_beyond_those_A": 3.75, "Voronoi_volume_A3": 14.6}, "nearest_atom_to_that_site_now_A": 2.0, "Hf_to_that_A": 2.0, "over_the_lowest_form_eV": {"r²SCAN": 0.0}}, {"form": "B", "Hf": {"height_A": 1.22, "neighbours_A": {"Ir": [2.57, 2.66, 2.68, 2.71, 2.72, 2.8, 2.81, 2.83, 2.86, 2.92]}, "next_atom_beyond_those_A": 3.46, "Voronoi_volume_A3": 16.8, "from_the_nearest_Ir_site_A": 0.22, "Bader_charge_e": 1.88}, "emptiest_Ir_site_before_it_was_emptied": {"height_A": 1.29, "neighbours_A": {"Ir": [2.58, 2.67, 2.67, 2.67, 2.67, 2.68, 2.72, 2.72, 2.76, 2.76, 2.8]}, "next_atom_beyond_those_A": 3.75, "Voronoi_volume_A3": 14.6}, "nearest_atom_to_that_site_now_A": 2.49, "Hf_to_that_A": 2.51, "over_the_lowest_form_eV": {"r²SCAN": 0.73}}, {"form": "C", "Hf": {"height_A": 1.21, "neighbours_A": {"Ir": [2.57, 2.71, 2.73, 2.74, 2.76, 2.77, 2.77, 2.77, 2.8, 2.8, 2.81]}, "next_atom_beyond_those_A": 3.64, "Voronoi_volume_A3": 15.4, "from_the_nearest_Ir_site_A": 0.09, "Bader_charge_e": 1.87}, "emptiest_Ir_site_before_it_was_emptied": {"height_A": 1.29, "neighbours_A": {"Ir": [2.58, 2.67, 2.67, 2.67, 2.67, 2.68, 2.72, 2.72, 2.76, 2.76, 2.8]}, "next_atom_beyond_those_A": 3.75, "Voronoi_volume_A3": 14.6}, "nearest_atom_to_that_site_now_A": 2.5, "Hf_to_that_A": 5.39, "over_the_lowest_form_eV": {"r²SCAN": 0.74}}, {"form": "D", "Hf": {"height_A": 0.04, "neighbours_A": {"Ir": [2.71, 2.72, 2.74, 2.76, 2.78, 2.79, 2.8, 2.81, 2.81, 2.82, 2.82]}, "next_atom_beyond_those_A": 3.82, "Voronoi_volume_A3": 16.4, "from_the_nearest_Ir_site_A": 0.07, "Bader_charge_e": 1.88}, "emptiest_Ir_site_before_it_was_emptied": {"height_A": 1.29, "neighbours_A": {"Ir": [2.58, 2.67, 2.67, 2.67, 2.67, 2.68, 2.72, 2.72, 2.76, 2.76, 2.8]}, "next_atom_beyond_those_A": 3.75, "Voronoi_volume_A3": 14.6}, "nearest_atom_to_that_site_now_A": 2.54, "Hf_to_that_A": 2.73, "over_the_lowest_form_eV": {"r²SCAN": 0.8}}, {"form": "E", "Hf": {"height_A": 1.2, "neighbours_A": {"Ir": [2.57, 2.73, 2.73, 2.73, 2.74, 2.75, 2.75, 2.76, 2.76, 2.77, 2.79]}, "next_atom_beyond_those_A": 3.67, "Voronoi_volume_A3": 15.2, "from_the_nearest_Ir_site_A": 0.09, "Bader_charge_e": 1.85}, "emptiest_Ir_site_before_it_was_emptied": {"height_A": 1.29, "neighbours_A": {"Ir": [2.58, 2.67, 2.67, 2.67, 2.67, 2.68, 2.72, 2.72, 2.76, 2.76, 2.8]}, "next_atom_beyond_those_A": 3.75, "Voronoi_volume_A3": 14.6}, "nearest_atom_to_that_site_now_A": 2.51, "Hf_to_that_A": 3.69, "over_the_lowest_form_eV": {"r²SCAN": 0.97}}, {"form": "F", "Hf": {"height_A": 1.15, "neighbours_A": {"Ir": [2.55, 2.7, 2.7, 2.74, 2.74, 2.76, 2.82, 2.82, 2.83, 2.85]}, "next_atom_beyond_those_A": 3.51, "Voronoi_volume_A3": 16.8, "from_the_nearest_Ir_site_A": 0.19, "Bader_charge_e": 1.87}, "emptiest_Ir_site_before_it_was_emptied": {"height_A": 0.0, "neighbours_A": {"Ir": [2.72, 2.72, 2.74, 2.74, 2.74, 2.74, 2.76, 2.76, 2.76, 2.76, 2.8, 2.8]}, "next_atom_beyond_those_A": 3.9, "Voronoi_volume_A3": 15.0}, "nearest_atom_to_that_site_now_A": 2.58, "Hf_to_that_A": 2.58, "over_the_lowest_form_eV": {"r²SCAN": 1.12}}, {"form": "G", "Hf": {"height_A": 1.2, "neighbours_A": {"Ir": [2.57, 2.73, 2.73, 2.74, 2.75, 2.76, 2.77, 2.77, 2.77, 2.77, 2.8]}, "next_atom_beyond_those_A": 3.67, "Voronoi_volume_A3": 15.2, "from_the_nearest_Ir_site_A": 0.09, "Bader_charge_e": 1.85}, "emptiest_Ir_site_before_it_was_emptied": {"height_A": 0.0, "neighbours_A": {"Ir": [2.72, 2.72, 2.74, 2.74, 2.74, 2.74, 2.76, 2.76, 2.76, 2.76, 2.8, 2.8]}, "next_atom_beyond_those_A": 3.9, "Voronoi_volume_A3": 15.0}, "nearest_atom_to_that_site_now_A": 2.64, "Hf_to_that_A": 4.71, "over_the_lowest_form_eV": {"r²SCAN": 1.21}}], "lowest_form_over_the_lowest_state_of_Hf_here_eV": {"r²SCAN": 0.79, "PBEsol": 0.99, "RPBE": 0.75}, "main_hops": [{"hop": 1, "between_forms": ["B", "B"], "atoms_that_move_A": [["Hf", 2.3]], "Hf_at_the_top": {"height_A": 1.07, "neighbours_A": {"Ir": [2.53, 2.56, 2.62, 2.68, 2.69, 2.94, 2.94, 3.05, 3.05]}, "next_atom_beyond_those_A": 3.58, "Voronoi_volume_A3": 18.1, "Bader_charge_e": 1.91}, "top_over_its_two_ends_eV": {"r²SCAN": [0.63, 0.63]}, "top_over_the_lowest_form_eV": {"r²SCAN": 1.37}}, {"hop": 2, "between_forms": ["A", "E"], "atoms_that_move_A": [["Ir", 2.64]], "Ir_at_the_top": {"height_A": 1.15, "neighbours_A": {"Ir": [2.49, 2.57, 2.59, 2.79, 2.8, 2.86], "Hf": [2.53]}, "next_atom_beyond_those_A": 3.17, "Voronoi_volume_A3": 17.3, "Bader_charge_e": -0.18}, "top_over_its_two_ends_eV": {"r²SCAN": [2.09, 1.13]}, "top_over_the_lowest_form_eV": {"r²SCAN": 2.09}}, {"hop": 3, "between_forms": ["E", "B"], "atoms_that_move_A": [["Ir", 2.42]], "Ir_at_the_top": {"height_A": 0.03, "neighbours_A": {"Ir": [2.49, 2.57, 2.6, 2.85, 2.94, 2.96], "Hf": [2.9]}, "next_atom_beyond_those_A": 3.31, "Voronoi_volume_A3": 18.7, "Bader_charge_e": -0.05}, "top_over_its_two_ends_eV": {"r²SCAN": [1.15, 1.38]}, "top_over_the_lowest_form_eV": {"r²SCAN": 2.11}}, {"hop": 4, "between_forms": ["F", "D"], "atoms_that_move_A": [["Hf", 2.55]], "Hf_at_the_top": {"height_A": 0.67, "neighbours_A": {"Ir": [2.49, 2.52, 2.54, 2.61, 2.88, 2.91, 2.94]}, "next_atom_beyond_those_A": 3.39, "Voronoi_volume_A3": 18.8, "Bader_charge_e": 1.88}, "top_over_its_two_ends_eV": {"r²SCAN": [1.53, 1.84]}, "top_over_the_lowest_form_eV": {"r²SCAN": 2.64}}, {"hop": 5, "between_forms": ["B", "G"], "atoms_that_move_A": [["Ir", 2.68]], "Ir_at_the_top": {"height_A": 0.73, "neighbours_A": {"Ir": [2.42, 2.43, 2.46, 2.61, 2.82, 2.84, 2.85]}, "next_atom_beyond_those_A": 3.43, "Voronoi_volume_A3": 18.0, "Bader_charge_e": 0.01}, "top_over_its_two_ends_eV": {"r²SCAN": [2.26, 1.78]}, "top_over_the_lowest_form_eV": {"r²SCAN": 2.99}}, {"hop": 6, "between_forms": ["G", "C"], "atoms_that_move_A": [["Ir", 2.77]], "Ir_at_the_top": {"height_A": 0.73, "neighbours_A": {"Ir": [2.39, 2.48, 2.5]}, "next_atom_beyond_those_A": 2.8, "Voronoi_volume_A3": 18.5, "Bader_charge_e": 0.1}, "top_over_its_two_ends_eV": {"r²SCAN": [1.82, 2.28]}, "top_over_the_lowest_form_eV": {"r²SCAN": 3.03}}], "lowest_route_along_[1-10]": {"hops_in_a_repeat": 5, "repeat_A": {"[1-10]": 2.72, "[33-2]": 0.0}, "highest_hop": 3, "migration_barrier_eV": {"r²SCAN": 2.11, "PBEsol": 2.14, "RPBE": 1.96}}, "lowest_route_along_[33-2]": {"hops_in_a_repeat": 12, "repeat_A": {"[1-10]": 1.36, "[33-2]": 4.51}, "highest_hop": 6, "migration_barrier_eV": {"r²SCAN": 3.03, "PBEsol": 3.16, "RPBE": 2.82}}}, {"defect": "Hf as an interstitial, or on a site beside an interstitial Ir atom", "not_calculated": "The learned potential put this defect's forms, and any routes that it found, over 1 eV above another's."}], "result": {"in the perfect crystal": {"carried_in_r²SCAN_by": "Hf in place of Ir, with one Ir vacancy", "activation_energy_eV": {"r²SCAN": 4.18, "PBEsol": 4.53, "RPBE": 3.91}}, "along [1-10]": {"carried_in_r²SCAN_by": "Hf in place of Ir, with one Ir vacancy", "activation_energy_eV": {"r²SCAN": 2.9, "PBEsol": 3.13, "RPBE": 2.71}}, "along [33-2]": {"carried_in_r²SCAN_by": "Hf in place of Ir, with one Ir vacancy", "activation_energy_eV": {"r²SCAN": 3.82, "PBEsol": 4.15, "RPBE": 3.57}}, "segregation_energy_eV_negative_if_bound": {"r²SCAN": -0.3, "PBEsol": -0.34, "RPBE": -0.32}, "easiest_top_over_the_lowest_state_in_the_perfect_crystal_eV": {"r²SCAN": 2.6, "PBEsol": 2.79, "RPBE": 2.4}, "easiest_direction_less_the_perfect_crystal_eV": {"r²SCAN": -1.28, "PBEsol": -1.4, "RPBE": -1.2}, "agreement": "The methods agree on the sign. In r²SCAN, PBEsol and RPBE the activation energy is lower along the boundary. They span 0.20 eV, or 14% of the largest.", "with_the_segregation_energy_counted": {"about": "That difference plus the segregation energy is the change in the activation energy of the flux of Hf, while it's dilute and in equilibrium with the perfect crystal. A strongly bound one soon fills its sites, and then gains less.", "easiest_direction_less_the_perfect_crystal_eV": {"r²SCAN": -1.58, "PBEsol": -1.74, "RPBE": -1.51}, "agreement": "The methods agree on the sign. In r²SCAN, PBEsol and RPBE that flux has a lower activation energy along the boundary. They span 0.23 eV, or 13% of the largest."}, "log10_rates": {"about": "The common logarithm of (kT/h) exp(−E/kT), per second, with that activation energy as E. The prefactor is assumed, and entropies and correlation are left out, so it may be off by a few powers of ten.", "at_100_C": {"easiest direction": {"r²SCAN": -26.3, "PBEsol": -29.4, "RPBE": -23.7, "spread": 5.7}, "perfect crystal": {"r²SCAN": -43.6, "PBEsol": -48.3, "RPBE": -39.9, "spread": 8.4}}, "at_400_C": {"easiest direction": {"r²SCAN": -8.6, "PBEsol": -10.3, "RPBE": -7.1, "spread": 3.2}, "perfect crystal": {"r²SCAN": -18.1, "PBEsol": -20.8, "RPBE": -16.1, "spread": 4.7}}}}, "structures": {"of": "Hf in place of Ir, with one Ir vacancy, at the boundary, relaxed in r²SCAN", "cell_A": [[9.5158, -4.5086, 0.0], [0.0, 9.0173, 0.0], [0.0, 0.0, 25.7641]], "boundary_at_z_A": 12.88, "symbols": "Ir Ir Ir Ir Ir Ir Ir Ir Ir Ir Ir Ir Ir Ir Ir Ir Ir Ir Ir Ir Ir Ir Ir Ir Ir Ir Ir Ir Ir Ir Ir Ir Ir Ir Ir Ir Ir Ir Ir Ir Ir Ir Ir Ir Ir Ir Ir Ir Ir Ir Ir Ir Ir Ir Ir Ir Ir Ir Ir Ir Ir Ir Ir Ir Ir Ir Ir Ir Ir Ir Ir Ir Ir Ir Ir Ir Ir Ir Ir Ir Ir Ir Ir Ir Ir Ir Ir Ir Ir Ir Ir Ir Ir Ir Ir Ir Ir Ir Ir Ir Ir Ir Ir Ir Ir Ir Ir Ir Ir Ir Ir Ir Ir Ir Ir Ir Ir Ir Ir Ir Ir Ir Ir Ir Ir Ir Ir Ir Ir Ir Ir Ir Ir Ir Ir Ir Ir Ir Ir Ir Ir Ir Ir Ir Ir Ir Ir Ir Ir Ir Ir Ir Hf", "lowest_form_A": [[0.68, 2.23, 0.0], [2.04, 0.2, 1.29], [2.04, 0.2, 24.47], [2.04, 6.74, 0.0], [3.4, 4.71, 1.29], [3.4, 4.71, 24.47], [3.4, 2.23, 0.0], [4.76, 0.2, 1.29], [4.76, 0.2, 24.47], [4.76, 6.74, 0.0], [6.12, 4.71, 1.29], [6.12, 4.71, 24.47], [6.12, 2.23, 0.0], [7.48, 0.2, 1.29], [7.48, 0.2, 24.47], [7.48, 6.74, 0.0], [8.84, 4.71, 1.29], [8.84, 4.71, 24.47], [8.84, 2.23, 0.0], [10.2, 0.2, 1.29], [10.2, 0.2, 24.47], [2.04, 2.67, 2.35], [0.68, 0.62, 3.56], [3.39, 3.07, 4.7], [2.04, 1.03, 5.88], [2.04, 3.49, 7.04], [0.69, 1.45, 8.2], [3.38, 3.9, 9.37], [2.04, 1.88, 10.59], [3.48, 2.22, 12.89], [2.04, 1.87, 15.2], [3.38, 3.89, 16.41], [0.68, 1.44, 17.57], [2.04, 3.48, 18.73], [2.04, 1.03, 19.89], [3.4, 3.07, 21.07], [0.68, 0.62, 22.2], [2.04, 2.67, 23.42], [3.4, 7.18, 2.35], [2.04, 5.13, 3.56], [4.76, 7.58, 4.7], [3.4, 5.54, 5.88], [3.4, 7.99, 7.02], [2.04, 5.95, 8.22], [4.76, 8.41, 9.32], [3.38, 6.34, 10.55], [3.41, 8.82, 11.58], [4.74, 6.77, 12.89], [3.42, 8.82, 14.19], [3.38, 6.32, 15.21], [4.75, 8.39, 16.43], [2.04, 5.95, 17.54], [3.4, 7.99, 18.74], [3.4, 5.53, 19.89], [4.76, 7.58, 21.06], [2.04, 5.13, 22.2], [3.4, 7.18, 23.42], [4.76, 2.67, 2.34], [3.4, 0.62, 3.56], [6.11, 3.07, 4.71], [4.76, 1.03, 5.87], [4.76, 3.49, 7.02], [3.39, 1.45, 8.2], [6.12, 3.9, 9.33], [4.75, 1.86, 10.53], [4.76, 4.28, 11.6], [6.14, 2.28, 12.89], [4.72, 4.3, 14.17], [4.74, 1.87, 15.23], [6.11, 3.9, 16.43], [3.39, 1.44, 17.57], [4.75, 3.48, 18.73], [4.76, 1.02, 19.9], [6.11, 3.07, 21.05], [3.4, 0.62, 22.2], [4.76, 2.67, 23.42], [6.12, 7.18, 2.35], [4.76, 5.13, 3.56], [7.48, 7.58, 4.71], [6.12, 5.54, 5.87], [6.12, 7.99, 7.02], [4.76, 5.95, 8.2], [7.48, 8.41, 9.33], [6.11, 6.35, 10.55], [6.09, 8.81, 11.59], [7.46, 6.78, 12.89], [6.12, 8.82, 14.18], [6.11, 6.34, 15.22], [7.49, 8.4, 16.43], [4.76, 5.94, 17.56], [6.12, 7.99, 18.74], [6.12, 5.53, 19.89], [7.49, 7.58, 21.05], [4.76, 5.13, 22.2], [6.12, 7.18, 23.42], [7.48, 2.67, 2.35], [6.12, 0.62, 3.56], [8.84, 3.07, 4.7], [7.48, 1.02, 5.87], [7.48, 3.48, 7.02], [6.12, 1.44, 8.2], [8.84, 3.91, 9.32], [7.48, 1.84, 10.55], [7.5, 4.3, 11.59], [8.86, 2.26, 12.89], [7.48, 4.31, 14.18], [7.48, 1.83, 15.22], [8.84, 3.88, 16.44], [6.11, 1.43, 17.57], [7.48, 3.48, 18.74], [7.48, 1.02, 19.89], [8.84, 3.07, 21.06], [6.12, 0.62, 22.2], [7.48, 2.67, 23.42], [8.84, 7.18, 2.35], [7.48, 5.13, 3.56], [10.2, 7.58, 4.7], [8.84, 5.54, 5.87], [8.83, 8.0, 7.02], [7.48, 5.94, 8.2], [10.22, 8.4, 9.37], [8.84, 6.37, 10.53], [8.83, 8.79, 11.6], [10.12, 6.72, 12.89], [8.88, 8.81, 14.17], [8.85, 6.38, 15.23], [10.22, 8.4, 16.41], [7.48, 5.94, 17.57], [8.84, 7.99, 18.73], [8.84, 5.53, 19.9], [10.2, 7.58, 21.07], [7.48, 5.13, 22.2], [8.84, 7.18, 23.42], [10.2, 2.67, 2.35], [8.84, 0.62, 3.56], [11.56, 3.07, 4.7], [10.2, 1.03, 5.88], [10.19, 3.48, 7.02], [8.84, 1.44, 8.2], [11.56, 3.88, 9.33], [10.21, 1.83, 10.55], [10.19, 4.32, 11.58], [11.56, 2.44, 12.89], [10.18, 4.32, 14.19], [10.22, 1.81, 15.21], [11.56, 3.9, 16.43], [8.84, 1.44, 17.56], [10.2, 3.48, 18.74], [10.2, 1.02, 19.89], [11.56, 3.07, 21.06], [8.84, 0.62, 22.2], [10.2, 2.67, 23.42], [2.04, 4.37, 12.17]], "top_of_the_easiest_route_A": [[0.68, 2.23, 0.0], [2.04, 0.2, 1.29], [2.04, 0.2, 24.47], [2.04, 6.74, 0.0], [3.4, 4.71, 1.29], [3.4, 4.71, 24.47], [3.4, 2.23, 0.0], [4.76, 0.2, 1.29], [4.76, 0.2, 24.47], [4.76, 6.74, 0.0], [6.12, 4.71, 1.29], [6.12, 4.71, 24.47], [6.12, 2.23, 0.0], [7.48, 0.2, 1.29], [7.48, 0.2, 24.47], [7.48, 6.74, 0.0], [8.84, 4.71, 1.29], [8.84, 4.71, 24.47], [8.84, 2.23, 0.0], [10.2, 0.2, 1.29], [10.2, 0.2, 24.47], [2.04, 2.67, 2.34], [0.68, 0.62, 3.56], [3.39, 3.07, 4.69], [2.04, 1.02, 5.86], [2.03, 3.48, 7.02], [0.68, 1.43, 8.2], [3.42, 3.9, 9.28], [2.04, 1.83, 10.53], [3.43, 2.17, 12.92], [2.17, 4.34, 14.21], [2.06, 1.86, 15.22], [3.45, 3.88, 16.45], [0.69, 1.42, 17.57], [2.05, 3.48, 18.74], [2.05, 1.02, 19.9], [3.41, 3.07, 21.07], [0.68, 0.62, 22.2], [2.04, 2.67, 23.42], [3.4, 7.18, 2.35], [2.04, 5.13, 3.56], [4.75, 7.58, 4.7], [3.4, 5.53, 5.87], [3.39, 7.99, 7.01], [2.03, 5.94, 8.21], [4.76, 8.44, 9.32], [3.43, 6.36, 10.53], [3.38, 8.83, 11.59], [4.76, 6.88, 12.89], [3.4, 8.82, 14.2], [3.42, 6.36, 15.24], [4.77, 8.41, 16.44], [2.05, 5.94, 17.57], [3.4, 7.99, 18.75], [3.41, 5.53, 19.9], [4.77, 7.58, 21.07], [2.04, 5.13, 22.21], [3.4, 7.18, 23.42], [4.76, 2.67, 2.34], [3.39, 0.62, 3.56], [6.11, 3.07, 4.69], [4.75, 1.02, 5.86], [4.77, 3.48, 6.98], [3.39, 1.45, 8.18], [6.09, 3.89, 9.33], [4.74, 1.9, 10.55], [4.8, 4.38, 12.86], [6.15, 2.2, 12.89], [4.77, 1.87, 15.24], [6.11, 3.89, 16.43], [3.41, 1.44, 17.58], [4.77, 3.48, 18.75], [4.77, 1.02, 19.9], [6.12, 3.07, 21.08], [3.4, 0.62, 22.21], [4.76, 2.67, 23.42], [6.12, 7.18, 2.35], [4.75, 5.13, 3.56], [7.48, 7.58, 4.7], [6.12, 5.53, 5.87], [6.11, 7.99, 7.01], [4.75, 5.96, 8.22], [7.46, 8.4, 9.34], [6.1, 6.36, 10.54], [6.08, 8.84, 11.59], [7.47, 6.78, 12.88], [6.13, 8.82, 14.18], [6.11, 6.34, 15.22], [7.48, 8.4, 16.43], [4.77, 5.95, 17.55], [6.13, 7.99, 18.75], [6.12, 5.53, 19.9], [7.49, 7.58, 21.07], [4.76, 5.13, 22.2], [6.12, 7.18, 23.42], [7.48, 2.67, 2.35], [6.12, 0.62, 3.55], [8.82, 3.08, 4.71], [7.47, 1.03, 5.86], [7.47, 3.48, 7.03], [6.11, 1.44, 8.19], [8.81, 3.92, 9.34], [7.46, 1.86, 10.54], [7.36, 4.31, 11.61], [8.85, 2.26, 12.88], [7.42, 4.31, 14.17], [7.48, 1.86, 15.23], [8.83, 3.89, 16.43], [6.12, 1.44, 17.59], [7.48, 3.48, 18.74], [7.48, 1.02, 19.91], [8.83, 3.07, 21.05], [6.12, 0.62, 22.21], [7.48, 2.67, 23.42], [8.84, 7.18, 2.34], [7.48, 5.13, 3.56], [10.2, 7.58, 4.7], [8.84, 5.54, 5.87], [8.81, 7.99, 7.0], [7.48, 5.94, 8.2], [10.18, 8.39, 9.32], [8.84, 6.35, 10.55], [8.82, 8.8, 11.59], [10.16, 6.76, 12.88], [8.87, 8.82, 14.17], [8.85, 6.35, 15.23], [10.21, 8.39, 16.45], [7.48, 5.94, 17.57], [8.84, 7.99, 18.75], [8.84, 5.53, 19.89], [10.21, 7.58, 21.06], [7.48, 5.13, 22.2], [8.84, 7.18, 23.42], [10.19, 2.67, 2.35], [8.83, 0.62, 3.56], [11.55, 3.07, 4.7], [10.19, 1.02, 5.87], [10.18, 3.48, 7.02], [8.82, 1.43, 8.2], [11.56, 3.85, 9.33], [10.18, 1.85, 10.55], [10.18, 4.3, 11.6], [11.56, 2.31, 12.91], [10.19, 4.31, 14.19], [10.21, 1.83, 15.23], [11.57, 3.89, 16.44], [8.84, 1.42, 17.57], [10.2, 3.48, 18.75], [10.2, 1.02, 19.9], [11.56, 3.07, 21.07], [8.84, 0.62, 22.21], [10.2, 2.67, 23.42], [2.16, 4.29, 11.64]]}, "run_times": ["search for forms and paths on the learned potential PET-MAD, 12 runs (107 to 154 atoms): 2 to 3,578 s each on 8 vCPUs (AMD EPYC, Intel Xeon).", "search for forms and paths on the learned potential PET-MAD, 2 runs (153 to 155 atoms): 1,636 to 4,279 s each on 16 vCPUs (AMD EPYC, Intel Xeon).", "force constants on the learned potential PET-MAD, from which DFT's optimiser starts, 9 runs (153 to 154 atoms): 52 to 204 s each on 8 vCPUs (AMD EPYC, Intel Xeon).", "r²SCAN relaxations of forms, paths and saddles in the DFT code, 10 runs (153 to 154 atoms): 15 to 76 s each on one H100.", "r²SCAN single point, with a search for lower electronic states, in the DFT code, 20 runs (107 to 154 atoms): 42 to 85 s each on one H100.", "PBEsol stresses of the perfect crystal, for its lattice, in the DFT code (1 atoms): 5 s on 16 vCPUs (AMD EPYC).", "PBEsol single point, with a search for lower electronic states, in the DFT code, 6 runs (153 to 154 atoms): 26 to 28 s each on one H100.", "RPBE stresses of the perfect crystal, for its lattice, in the DFT code (1 atoms): 5 s on 16 vCPUs (AMD EPYC).", "RPBE single point, with a search for lower electronic states, in the DFT code, 6 runs (153 to 154 atoms): 25 to 36 s each on one H100.", "r²SCAN single point, with a search for lower electronic states, in the DFT code, 2 runs (108 to 154 atoms): 49 to 67 s each on one H200.", "PBEsol single point, with a search for lower electronic states, in the DFT code (154 atoms): 23 s on one H200.", "RPBE single point, with a search for lower electronic states, in the DFT code (154 atoms): 34 s on one H200.", "r²SCAN relaxations of forms, paths and saddles in the DFT code, 7 runs (107 to 108 atoms): 373 to 925 s each on 8 vCPUs (AMD EPYC 9755).", "PBEsol single point, with a search for lower electronic states, in the DFT code, 4 runs (107 to 108 atoms): 214 to 253 s each on 8 vCPUs (AMD EPYC, AMD EPYC 9755).", "RPBE single point, with a search for lower electronic states, in the DFT code, 4 runs (107 to 108 atoms): 219 to 346 s each on 8 vCPUs (AMD EPYC, AMD EPYC 9755)."]}